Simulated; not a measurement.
{"formula": "NaIr4P12", "space_group": "Im-3", "property": "plasma frequency and Fermi velocity", "method": {"name": "r²SCAN", "program": "The DFT code and BoltzTraP2 26.3.1", "known_error": "In our tests on 28 metals, its plasma frequencies missed the measured ones by 13% in the median and were mostly too high, most of all in the magnets Fe and FeSn, at 1.7 and 2.6 times the measured."}, "notes": ["BoltzTraP2 interpolated the bands from 57 irreducible k-points. The sums over the Fermi surface are at 300 K, without spin–orbit coupling. The plasma frequency is Drude's, unscreened. All electrons are taken to have one mean free path λ, which isn't calculated. Correlations that make electrons heavier are left out."], "structure": {"cell": {"a": 8.081}, "sites": [["Na", "2a", 0, 0, 0], ["Ir", "8c", 0.25, 0.25, 0.25], ["P", "24g", 0, 0.1396, 0.3551]], "relaxed_in": "r²SCAN", "starting_structure": "a guess, made by putting other elements into another crystal's structure, and relaxing or resizing it with learned potentials"}, "values": {"plasma_frequency_eV": 1.71, "rms_fermi_velocity_1e5_m_per_s": 1.78, "resistivity_times_mean_free_path_1e-16_ohm_m2": 35.2}, "ground_state": {"method": "r²SCAN", "program": "dft", "energy_above_hull_meV_per_atom": 25, "magnetic_order": "none"}, "notes_on_the_results": {"notes": ["On their own k-mesh, these sums have 0.55 states per eV and atom at the Fermi level."]}, "run_times": {"this_property": ["r²SCAN single point with band energies (17 atoms, 6×6×6 k-mesh, bands at 23 k-points): 25 s on 4 vCPUs (Intel Xeon).", "r²SCAN single point with band energies, 2 runs (17 atoms, 6×6×6 k-mesh): 10 s (bands at 57 k-points) and 20 s (bands at 320 k-points) on 16 vCPUs (Intel Xeon).", "BoltzTraP2, band interpolation and Boltzmann transport, 2 runs (17 atoms, 6 bands): 3 s (23 irreducible k-points) and 3 s (57 irreducible k-points) on 4 vCPUs (AMD EPYC).", "Together these used 10 vCPU-minutes."]}}